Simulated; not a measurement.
{"series": "Core-level shifts of In in β-Ga₂O₃", "what_changes": "its site, its partner and the charge", "about": "These values are gathered from the members' own records, and the series may have further members that aren't given here. A pair of members is compared in the methods that have both. The methods disagree on it if two put it in opposite orders, each by more than any stated margin, and it's otherwise too close to tell if one is within that margin. Signs are counted likewise. A percentage is null where the mean size is within the margin. Agreement between methods doesn't show that they're right.", "quantities": [{"quantity": "its In 3d shift, against the line of In_Ga(0) in the same crystal, in eV", "methods_and_checks": ["Each is a ΔSCF shift in VASP, with a whole core hole, on r²SCAN's structure in a cell of 170 sites, and is positive for a higher binding energy. A small v is a vacancy. This method missed its lab check: r²SCAN's shifts of hosts' atoms were a mean 56% off those measured for the same bonds at surfaces, at interfaces and in films, mostly too large at charged defects and too small at neutral ones, and its shifts of guests were 89% off. That of Si–H in silicon had the wrong sign, and no metal's line was checked."], "members": [{"member": "Al_Ga–In_Ga(0)", "note": "The In has 6 O at 2.07 to 2.21 Å. The site of Ga that holds Al is of kind 2 of 2, which has 6 O at 1.94 to 2.07 Å in the perfect crystal. The site of Ga that holds In is of kind 2 of 2, which has 6 O at 1.94 to 2.07 Å in the perfect crystal.", "r²SCAN": 0.03, "HSE06": 0.03, "PBEsol": 0.03}, {"member": "Be_Ga–In_Ga(-1)", "note": "The In has 6 O at 2.08 to 2.27 Å. The site of Ga that holds Be is of kind 1 of 2, which has 4 O at 1.84 to 1.87 Å in the perfect crystal. The site of Ga that holds In is of kind 2 of 2, which has 6 O at 1.94 to 2.07 Å in the perfect crystal.", "r²SCAN": -0.36, "HSE06": -0.37, "PBEsol": -0.36}, {"member": "Ca_Ga–In_Ga(-1)", "note": "The In has 6 O at 2.08 to 2.22 Å. The site of Ga that holds Ca is of kind 2 of 2, which has 6 O at 1.94 to 2.07 Å in the perfect crystal. The site of Ga that holds In is of kind 2 of 2, which has 6 O at 1.94 to 2.07 Å in the perfect crystal.", "r²SCAN": -0.41, "HSE06": -0.42, "PBEsol": -0.4}, {"member": "F_O–In_Ga(+1)", "note": "The In has 5 O at 2.05 to 2.17 Å and 1 F at 2.23 Å. The site of Ga that holds In is of kind 2 of 2, which has 6 O at 1.94 to 2.07 Å in the perfect crystal. The site of O that holds F is of kind 3 of 3, which has 3 Ga at 1.84 to 1.94 Å in the perfect crystal.", "r²SCAN": 0.8, "HSE06": 0.82, "PBEsol": 0.75}, {"member": "Ge_Ga–In_Ga(+1)", "note": "The In has 6 O at 2.08 to 2.19 Å. The site of Ga that holds Ge is of kind 1 of 2, which has 4 O at 1.84 to 1.87 Å in the perfect crystal. The site of Ga that holds In is of kind 2 of 2, which has 6 O at 1.94 to 2.07 Å in the perfect crystal.", "r²SCAN": 0.43, "HSE06": 0.44, "PBEsol": 0.42}, {"member": "Hf_Ga–In_Ga(+1)", "note": "The In has 6 O at 2.06 to 2.23 Å. The site of Ga that holds Hf is of kind 2 of 2, which has 6 O at 1.94 to 2.07 Å in the perfect crystal. The site of Ga that holds In is of kind 2 of 2, which has 6 O at 1.94 to 2.07 Å in the perfect crystal.", "r²SCAN": 0.43, "HSE06": 0.44, "PBEsol": 0.41}, {"member": "In_Ga–Ga_i(+1)", "note": "The In has 6 O at 2.09 to 2.22 Å. The empty site of Ga is of kind 2 of 2, which has 6 O at 1.94 to 2.07 Å in the perfect crystal. The site of Ga that holds In is of kind 2 of 2, which has 6 O at 1.94 to 2.07 Å in the perfect crystal.", "r²SCAN": 0.38, "HSE06": 0.36, "PBEsol": 0.37}, {"member": "In_Ga–Ga_i(+3)", "note": "The In has 6 O at 2.08 to 2.22 Å. The empty site of Ga is of kind 1 of 2, which has 4 O at 1.84 to 1.87 Å in the perfect crystal. The site of Ga that holds In is of kind 2 of 2, which has 6 O at 1.94 to 2.07 Å in the perfect crystal.", "r²SCAN": 1.18, "HSE06": 1.19, "PBEsol": 1.14}, {"member": "In_Ga–H_i(+1)", "note": "The In has 6 O at 2.06 to 2.26 Å. The site of Ga that holds In is of kind 2 of 2, which has 6 O at 1.94 to 2.07 Å in the perfect crystal.", "r²SCAN": 0.72, "HSE06": 0.74, "PBEsol": 0.68}, {"member": "In_Ga–In_Ga(0)", "note": "The In has 6 O at 2.07 to 2.21 Å. The site of Ga that holds In is of kind 2 of 2, which has 6 O at 1.94 to 2.07 Å in the perfect crystal. The site of Ga that holds In is of kind 2 of 2, which has 6 O at 1.94 to 2.07 Å in the perfect crystal.", "r²SCAN": 0.02, "HSE06": 0.02, "PBEsol": 0.02}, {"member": "In_Ga–Li_Ga(-2)", "note": "The In has 6 O at 2.10 to 2.22 Å. The site of Ga that holds In is of kind 2 of 2, which has 6 O at 1.94 to 2.07 Å in the perfect crystal. The site of Ga that holds Li is of kind 2 of 2, which has 6 O at 1.94 to 2.07 Å in the perfect crystal.", "r²SCAN": -0.91, "HSE06": -0.93, "PBEsol": -0.87}, {"member": "In_Ga–Li_i(+1)", "note": "The In has 6 O at 2.07 to 2.21 Å. The site of Ga that holds In is of kind 2 of 2, which has 6 O at 1.94 to 2.07 Å in the perfect crystal.", "r²SCAN": 0.43, "HSE06": 0.44, "PBEsol": 0.42}, {"member": "In_Ga–Mg_Ga(-1)", "note": "The In has 6 O at 2.09 to 2.21 Å. The site of Ga that holds In is of kind 2 of 2, which has 6 O at 1.94 to 2.07 Å in the perfect crystal. The site of Ga that holds Mg is of kind 2 of 2, which has 6 O at 1.94 to 2.07 Å in the perfect crystal.", "r²SCAN": -0.44, "HSE06": -0.44, "PBEsol": -0.42}, {"member": "In_Ga–O_i(-2)", "note": "The In has 7 O at 2.12 to 2.28 Å. The empty site of O is of kind 3 of 3, which has 3 Ga at 1.84 to 1.94 Å in the perfect crystal. The site of Ga that holds In is of kind 2 of 2, which has 6 O at 1.94 to 2.07 Å in the perfect crystal.", "r²SCAN": -0.85, "HSE06": -0.88, "PBEsol": -0.87}, {"member": "In_Ga–Si_Ga(+1)", "note": "The In has 6 O at 2.08 to 2.19 Å. The site of Ga that holds In is of kind 2 of 2, which has 6 O at 1.94 to 2.07 Å in the perfect crystal. The site of Ga that holds Si is of kind 1 of 2, which has 4 O at 1.84 to 1.87 Å in the perfect crystal.", "r²SCAN": 0.5, "HSE06": 0.5, "PBEsol": 0.48}, {"member": "In_Ga–Sn_Ga(+1)", "note": "The In has 6 O at 2.06 to 2.23 Å. The site of Ga that holds In is of kind 2 of 2, which has 6 O at 1.94 to 2.07 Å in the perfect crystal. The site of Ga that holds Sn is of kind 2 of 2, which has 6 O at 1.94 to 2.07 Å in the perfect crystal.", "r²SCAN": 0.47, "HSE06": 0.47, "PBEsol": 0.45}, {"member": "In_Ga–Ti_Ga(+1)", "note": "The In has 6 O at 2.06 to 2.22 Å. The site of Ga that holds In is of kind 2 of 2, which has 6 O at 1.94 to 2.07 Å in the perfect crystal. The site of Ga that holds Ti is of kind 2 of 2, which has 6 O at 1.94 to 2.07 Å in the perfect crystal.", "r²SCAN": 0.51, "HSE06": 0.52, "PBEsol": 0.49}, {"member": "In_Ga–Zn_Ga(-1)", "note": "The In has 6 O at 2.09 to 2.21 Å. The site of Ga that holds In is of kind 2 of 2, which has 6 O at 1.94 to 2.07 Å in the perfect crystal. The site of Ga that holds Zn is of kind 2 of 2, which has 6 O at 1.94 to 2.07 Å in the perfect crystal.", "r²SCAN": -0.45, "HSE06": -0.46, "PBEsol": -0.44}, {"member": "In_Ga–Zr_Ga(+1)", "note": "The In has 6 O at 2.06 to 2.23 Å. The site of Ga that holds In is of kind 2 of 2, which has 6 O at 1.94 to 2.07 Å in the perfect crystal. The site of Ga that holds Zr is of kind 2 of 2, which has 6 O at 1.94 to 2.07 Å in the perfect crystal.", "r²SCAN": 0.41, "HSE06": 0.42, "PBEsol": 0.39}, {"member": "In_Ga–v_Ga(-3)", "note": "The In has 6 O at 2.08 to 2.24 Å. The empty site of Ga is of kind 1 of 2, which has 4 O at 1.84 to 1.87 Å in the perfect crystal. The empty site of Ga is of kind 1 of 2, which has 4 O at 1.84 to 1.87 Å in the perfect crystal. The empty site of Ga is of kind 1 of 2, which has 4 O at 1.84 to 1.87 Å in the perfect crystal. The site of Ga that holds In is of kind 2 of 2, which has 6 O at 1.94 to 2.08 Å in the perfect crystal.", "r²SCAN": -0.65, "HSE06": -0.65, "PBEsol": -0.65}, {"member": "In_Ga–v_O(0)", "note": "The In has 3 O at 2.06 to 2.12 Å and 1 Ga at 2.56 Å. The empty site of O is of kind 2 of 3, which has 3 Ga at 1.84 to 1.94 Å in the perfect crystal. The site of Ga that holds In is of kind 1 of 2, which has 4 O at 1.84 to 1.87 Å in the perfect crystal.", "r²SCAN": -0.01, "HSE06": -0.01, "PBEsol": 0.0}], "agreement": {"margin": 0.1, "all methods": {"on_each_member's_sign": {"agree": 18, "disagree": 0, "too_close_to_tell": 3}, "on_each_pair's_order": {"agree": 173, "disagree": 0, "too_close_to_tell": 37}}, "HSE06 against r²SCAN": {"on_each_member's_sign": {"agree": 18, "disagree": 0, "too_close_to_tell": 3}, "on_each_pair's_order": {"agree": 173, "disagree": 0, "too_close_to_tell": 37}, "mean_difference": 0.0, "mean_absolute_difference_as_percent_of_the_mean_size": 1.9, "mean_absolute_difference_in_changes_between_members_as_percent_of_their_mean_size": 2.2}, "PBEsol against r²SCAN": {"on_each_member's_sign": {"agree": 18, "disagree": 0, "too_close_to_tell": 3}, "on_each_pair's_order": {"agree": 173, "disagree": 0, "too_close_to_tell": 37}, "mean_difference": -0.00905, "mean_absolute_difference_as_percent_of_the_mean_size": 3.6, "mean_absolute_difference_in_changes_between_members_as_percent_of_their_mean_size": 3.6}}}]}